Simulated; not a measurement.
{"series": "Ordered monolayers: R = pentafluorophenyl; bare α-Al₂O₃(0001); 2.04 molecules per nm²", "what_changes": "the head", "about": "These values are gathered from the members' own records, and the series may have further members that aren't given here. A pair of members is compared in the methods that have both. The methods disagree on it if two put it in opposite orders, each by more than any stated margin, and it's otherwise too close to tell if one is within that margin. Signs are counted likewise. A percentage is null where the mean size is within the margin. Agreement between methods doesn't show that they're right.", "quantities": [{"quantity": "the energy of the equation, per molecule, in eV", "members": [{"member": "R–COOH → RCOO* + H*", "rev-vdW-DF2": -2.92, "r²SCAN+rVV10": -3.13, "optB88-vdW": -3.23, "BEEF-vdW": -2.68}, {"member": "R–PO(OH)₂ → RPO₃H* + H*", "note": "Protons moved as it relaxed. In each cell the molecules have given 4 to the face, where by the equation they give 2. The values are of the relaxed structure. One of the face's Al has moved by 0.8 Å under the layer, and the values include that change of the face.", "rev-vdW-DF2": -4.46, "r²SCAN+rVV10": -4.66, "optB88-vdW": -4.76, "BEEF-vdW": -4.23}, {"member": "R–SH → RS* + H*", "rev-vdW-DF2": -2.13, "r²SCAN+rVV10": -2.41, "optB88-vdW": -2.39, "BEEF-vdW": -1.82}], "agreement": {"margin": 0.1, "r²SCAN+rVV10 against rev-vdW-DF2": {"on_each_member's_sign": {"agree": 3, "disagree": 0}, "on_each_pair's_order": {"agree": 3, "disagree": 0}, "mean_difference": -0.23, "mean_absolute_difference_as_percent_of_the_mean_size": 7.3, "mean_absolute_difference_in_changes_between_members_as_percent_of_their_mean_size": 3.4}, "optB88-vdW against rev-vdW-DF2": {"on_each_member's_sign": {"agree": 3, "disagree": 0}, "on_each_pair's_order": {"agree": 3, "disagree": 0}, "mean_difference": -0.29, "mean_absolute_difference_as_percent_of_the_mean_size": 9.1, "mean_absolute_difference_in_changes_between_members_as_percent_of_their_mean_size": 2.1}, "BEEF-vdW against rev-vdW-DF2": {"on_each_member's_sign": {"agree": 3, "disagree": 0}, "on_each_pair's_order": {"agree": 3, "disagree": 0}, "mean_difference": 0.26, "mean_absolute_difference_as_percent_of_the_mean_size": 8.2, "mean_absolute_difference_in_changes_between_members_as_percent_of_their_mean_size": 3.4}}}, {"quantity": "the change of work function, in eV"}]}